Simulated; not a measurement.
{"formula": "BaSrAu4", "space_group": "P6/mmm", "property": "orbital make-up of the electronic states", "method": {"name": "r²SCAN, with Löwdin's projections of the states", "program": "our DFT code", "known_error": "In our tests on 61 crystals, our DFT code and VASP agreed within 0.05 eV on a centre and 1 point on a share nine times in ten, but another choice of orbitals often changes a share by 10 to 60% of itself, and typically moves a centre by 0.1 eV, or by 0.3 for an early metal's d and 0.7 for a metal's p."}, "notes": ["Our DFT code projects the states on free atoms' orbitals, made orthogonal by Löwdin's method, and our own script averages over energy, so counts and shares are approximate.", "A shell's centre is the mean energy of the middle 80% of its filled states, over all its element's atoms, and its marks are the means around their 10% and 90% points. Its count includes its share of the bonds, so a formally empty shell has one too.", "Energies are from the Fermi level, and states are counted down to −12 eV, or −17 for Ba 5p. A shell may have gaps between its marks, so its centre is a mean and needn't be a level. Weight in a distant band can pull a mark far out, and the centre too.", "Densities of states are of both spins, and are converged to about 5%, except beside narrow peaks and in dips. Those at the Fermi level are averaged over about 0.1 eV, so beside a steep edge they take in its tail.", "The empty d shells of Ba and Sr are projected on for the shares, and not for the counts.", "The d shells of Ba and Sr are wide enough to take in part of the neighbours' states, so their weight at the Fermi level can be too high.", "These states are calculated without spin–orbit coupling, which would split Au 5d and Ba 5p."], "caution": "Some of these results are doubtful; see the notes after them.", "values": {"filled_shells": {"Ba 5p": {"electrons_per_atom": 6.0, "centre_eV": -14.05, "lower_mark_eV": -14.1, "upper_mark_eV": -14.0}, "Au 5d": {"electrons_per_atom": 9.8, "centre_eV": -4.45, "lower_mark_eV": -5.7, "upper_mark_eV": -3.2}}, "states_at_the_fermi_level_per_eV_per_atom": 0.31, "mean_states_per_eV_per_atom_in_ranges_from_the_fermi_level": {"−1.5 to 0 eV": 0.24, "−0.3 to 0 eV": 0.24, "0 to 0.3 eV": 0.37, "0 to 1.5 eV": 0.61}, "shares_at_the_fermi_level_percent": {"Ba 5d": 21, "Sr 4d": 16, "Au 5d": 9, "the rest": 54}, "states_at_the_fermi_level_per_eV_per_atom_of_its_element": {"Ba 5d": 0.38, "Sr 4d": 0.3, "Au 5d": 0.042}}, "structure": {"cell": {"a": 4.794, "c": 8.109}, "sites": [["Ba", "1a", 0, 0, 0], ["Sr", "1b", 0, 0, 0.5], ["Au", "4h", "1/3", "2/3", 0.2694]], "relaxed_in": "r²SCAN", "starting_structure": "a guess, made by putting other elements into another crystal's structure, and relaxing or resizing it with learned potentials"}, "ground_state": {"method": "r²SCAN", "program": "our DFT code", "energy_above_hull_meV_per_atom": 3, "magnetic_order": "none"}, "notes_on_the_results": {"notes": ["Within 1.5 eV of the Fermi level the density of states, per eV and atom and averaged over about 0.1 eV, is highest (0.91) at +1.35 eV. Within 1.5 eV of the Fermi level it is lowest (0.22) at −1.15 eV.", "The rest of the states lies in shells that aren't named, such as most elements' outer s, or in no orbital, as between the atoms. At the Fermi level it is so large that the named shells are a poor description. Most metals' empty p shells aren't projected on, so their neighbours' counts and shares take in part of that weight."]}, "run_times": {"this_property": ["Our DFT code, r²SCAN single point with density of states, 2 runs (6 atoms, 405 k-points, 2,048-point k-mesh for the density of states): 30 to 31 s each on 4 vCPUs (AMD EPYC).", "Of these, the runs added for the analysis of the shells (methods run: r²SCAN) used 2.0 vCPU-minutes.", "Of these, the runs added for the analysis of the Fermi level (methods run: r²SCAN) used 2.1 vCPU-minutes.", "A calculation may also rest on runs that weren't added for it."]}}